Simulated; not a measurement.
{"series": "Ordered monolayers: R = biphenyl-4-yl; bare GaN(10-10); 3.04 molecules per nm²", "what_changes": "the head", "about": "These values are gathered from the members' own records, and the series may have further members that aren't given here. A pair of members is compared in the methods that have both. The methods disagree on it if two put it in opposite orders, each by more than any stated margin, and it's otherwise too close to tell if one is within that margin. Signs are counted likewise. A percentage is null where the mean size is within the margin. Agreement between methods doesn't show that they're right.", "quantities": [{"quantity": "the energy of the equation, per molecule, in eV", "methods_and_checks": ["Plane-wave PAW DFT in VASP 6.6.1, at 0 K with no vibrations. rev-vdW-DF2 relaxed the structures, and r²SCAN+rVV10, optB88-vdW and BEEF-vdW are single points on those. These calculations missed our marks against measured monolayers, as their changes of work function are off by 69 to 87%, mostly too negative, and their energies are unchecked. A second, harder search of 55 random layers found a packing over 0.1 eV lower for 3 of them, by up to 0.3 eV (16%). It moved their changes of work function, which depend strongly on the packing, by about 0.14 eV (12%) on average, and by up to 1.6 eV."], "members": [{"member": "R–COOH → RCOO* + H*", "rev-vdW-DF2": -4.08, "r²SCAN+rVV10": -4.44, "optB88-vdW": -4.48, "BEEF-vdW": -3.76}, {"member": "R–PO(OH)₂ → RPO₃H* + H*", "note": "Protons moved as it relaxed. In each cell the molecules have given 2 to the face, where by the equation they give 1. The values are of the relaxed structure.", "rev-vdW-DF2": -5.7, "r²SCAN+rVV10": -6.14, "optB88-vdW": -6.11, "BEEF-vdW": -5.35}, {"member": "R–SH → RS* + H*", "rev-vdW-DF2": -3.39, "r²SCAN+rVV10": -3.63, "optB88-vdW": -3.73, "BEEF-vdW": -3.04}], "agreement": {"margin": 0.1, "all methods": {"on_each_member's_sign": {"agree": 3, "disagree": 0}, "on_each_pair's_order": {"agree": 3, "disagree": 0}}, "r²SCAN+rVV10 against rev-vdW-DF2": {"on_each_member's_sign": {"agree": 3, "disagree": 0}, "on_each_pair's_order": {"agree": 3, "disagree": 0}, "mean_difference": -0.347, "mean_absolute_difference_as_percent_of_the_mean_size": 7.9, "mean_absolute_difference_in_changes_between_members_as_percent_of_their_mean_size": 8.7}, "optB88-vdW against rev-vdW-DF2": {"on_each_member's_sign": {"agree": 3, "disagree": 0}, "on_each_pair's_order": {"agree": 3, "disagree": 0}, "mean_difference": -0.383, "mean_absolute_difference_as_percent_of_the_mean_size": 8.7, "mean_absolute_difference_in_changes_between_members_as_percent_of_their_mean_size": 3.0}, "BEEF-vdW against rev-vdW-DF2": {"on_each_member's_sign": {"agree": 3, "disagree": 0}, "on_each_pair's_order": {"agree": 3, "disagree": 0}, "mean_difference": 0.34, "mean_absolute_difference_as_percent_of_the_mean_size": 7.7, "mean_absolute_difference_in_changes_between_members_as_percent_of_their_mean_size": 1.3}}}, {"quantity": "the change of work function, in eV", "methods_and_checks": ["Plane-wave PAW DFT in VASP 6.6.1, at 0 K with no vibrations. rev-vdW-DF2 relaxed the structures, and r²SCAN+rVV10, optB88-vdW and BEEF-vdW are single points on those. These calculations missed our marks against measured monolayers, as their changes of work function are off by 69 to 87%, mostly too negative, and their energies are unchecked. A second, harder search of 55 random layers found a packing over 0.1 eV lower for 3 of them, by up to 0.3 eV (16%). It moved their changes of work function, which depend strongly on the packing, by about 0.14 eV (12%) on average, and by up to 1.6 eV."], "members": [{"member": "R–COOH → RCOO* + H*", "rev-vdW-DF2": -1.52, "r²SCAN+rVV10": -1.5, "optB88-vdW": -1.52, "BEEF-vdW": -1.44}, {"member": "R–PO(OH)₂ → RPO₃H* + H*", "note": "Protons moved as it relaxed. In each cell the molecules have given 2 to the face, where by the equation they give 1. The values are of the relaxed structure.", "rev-vdW-DF2": 0.75, "r²SCAN+rVV10": 0.89, "optB88-vdW": 0.77, "BEEF-vdW": 0.93}, {"member": "R–SH → RS* + H*", "rev-vdW-DF2": -0.71, "r²SCAN+rVV10": -0.66, "optB88-vdW": -0.71, "BEEF-vdW": -0.61}], "agreement": {"margin": 0.3, "all methods": {"on_each_member's_sign": {"agree": 3, "disagree": 0}, "on_each_pair's_order": {"agree": 3, "disagree": 0}}, "r²SCAN+rVV10 against rev-vdW-DF2": {"on_each_member's_sign": {"agree": 3, "disagree": 0}, "on_each_pair's_order": {"agree": 3, "disagree": 0}, "mean_difference": 0.07, "mean_absolute_difference_as_percent_of_the_mean_size": 7.0, "mean_absolute_difference_in_changes_between_members_as_percent_of_their_mean_size": 5.3}, "optB88-vdW against rev-vdW-DF2": {"on_each_member's_sign": {"agree": 3, "disagree": 0}, "on_each_pair's_order": {"agree": 3, "disagree": 0}, "mean_difference": 0.00667, "mean_absolute_difference_as_percent_of_the_mean_size": 0.7, "mean_absolute_difference_in_changes_between_members_as_percent_of_their_mean_size": 0.9}, "BEEF-vdW against rev-vdW-DF2": {"on_each_member's_sign": {"agree": 3, "disagree": 0}, "on_each_pair's_order": {"agree": 3, "disagree": 0}, "mean_difference": 0.12, "mean_absolute_difference_as_percent_of_the_mean_size": 12.1, "mean_absolute_difference_in_changes_between_members_as_percent_of_their_mean_size": 4.4}}}]}